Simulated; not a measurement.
{"formula": "HfSn(BO3)2", "space_group": "R-3", "property": "Bader charges", "method": {"name": "r²SCAN, with Bader's analysis of the density", "program": "our DFT code", "known_error": "In our tests on over 100 crystals, our DFT code's and VASP's mean charges of an element differed by 0.01 e in the median, and by about 0.3 e at most, in perchlorates, where our DFT code's match a calculation with all the electrons."}, "notes": ["A Bader charge is not an oxidation state: in a salt it's usually smaller, and in an alloy it also counts how the atoms share the space.", "Our own script averages the atoms' charges, and gives any maximum of the density on a bond between two like atoms of a non-metal or metalloid to those atoms.", "The values leave out spin–orbit coupling.", "The remaining notes are on the crystal's structure and ground state.", "The gap in r²SCAN is typically 20 to 30% too narrow, by our tests."], "values": {"mean_charges_e": {"Hf": 2.8, "Sn": 1.55, "B": 2.42, "O": -1.53}, "mean_basin_volumes_Å3": {"Hf": 9.9, "Sn": 19.6, "B": 1.6, "O": 14.6}}, "structure": {"cell": {"a": 5.029, "c": 16.495}, "sites": [["Hf", "3a", 0, 0, 0], ["Sn", "3b", 0, 0, 0.5], ["B", "6c", 0, 0, 0.2599], ["O", "18f", 0.0368, 0.4246, 0.4076]], "relaxed_in": "r²SCAN", "starting_structure": "a guess, made by putting other elements into a structure that a learned potential had relaxed, and scaling its cell"}, "ground_state": {"method": "r²SCAN", "program": "our DFT code", "energy_above_hull_meV_per_atom": 68, "magnetic_order": "none"}, "run_times": {"this_property": ["Our DFT code, r²SCAN single point with Bader charges (10 atoms, 400 k-points): 15 s on 4 vCPUs (AMD EPYC)."]}}